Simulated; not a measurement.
{"step": "Al(CH3)* + H* → Al* + CH4*", "face": "IrAl(110)", "method": "r²SCAN+rVV10 single points in two plane-wave PAW programs, our DFT code and VASP 6.6.1 (at 600 eV, mostly on its GW or hard potentials, with real-space projectors and from a rough start in RPBE), on a saddle and the minima on its two sides, as rev-vdW-DF2 made them from a learned potential's path. They share the slab of 64 atoms, the k-mesh and the smearing. Both values are without spin, so that they can be compared. rev-vdW-DF2 found no moment at the saddle, though r²SCAN may have a lower, magnetic state. The minima needn't be the lowest states of the reactants and products, and a star marks what is adsorbed. This tests the programs, and says nothing of the functional's own error.", "bonded": {"before": "Al to 2 Al and 2 Ir; H to 1 Ir", "top": "Al to 2 Al and 2 Ir", "after": "Al to 2 Al and 2 Ir"}, "top_above_the_minimum_before_it_eV": {"our DFT code": 1.978, "VASP": 1.975, "difference": "0.003 eV, 0.2% of their mean size"}, "top_above_the_minimum_after_it_eV": {"our DFT code": 0.875, "VASP": 0.864, "difference": "0.011 eV, 1.3% of their mean size"}, "run_times": ["r²SCAN+rVV10 single point on a slab in our DFT code, with a search for lower electronic states, 3 runs (70 atoms): 96 to 293 s each on 16 vCPUs (AMD EPYC, Intel Xeon)."]}